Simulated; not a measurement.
{"series": "Wet etching by HF₂⁻, with 3 further water molecules: MH₂ with two M′H₃ groups, one of which leaves", "what_changes": "the elements M and M′", "about": "These values are gathered from the members' own records, and the series may have further members that aren't given here. A pair of members is compared in the methods that have both. The methods disagree on it if two put it in opposite orders, each by more than any stated margin, and it's otherwise too close to tell if one is within that margin. Signs are counted likewise. A percentage is null where the mean size is within the margin. Agreement between methods doesn't show that they're right.", "quantities": [{"quantity": "the free-energy barrier at 25 °C, in kJ/mol, as the largest rise from the separate reactants, their complex or an intermediate", "methods_and_checks": ["Each cluster is a free molecule, whose name gives the bond that breaks after a dash, or as atoms 1 and 2 of its SMILES, and one step's rate isn't a film's etch rate. The functionals' values are def2-TZVPD single points by PySCF 2.15.1, in SMD water unless another continuum is named, on B3LYP-D4's structures, which a learned potential proposed, and with B3LYP-D4's vibrations. Any CCSD(T) is Psi4 1.11's DLPNO, with MP2's correction to the basis limit and ωB97M-V's solvation. The separate reactants are the cluster alone, and the etchant with its waters, each at 1 mol/L but for water, which is pure. Every method's barrier is along the path whose top is the lowest found by ωB97M-V, though it may start from a minimum beside that path, and every method's highest free energy is on that same path, which needn't be the lowest by the other methods. These calculations missed their check against measurements. ωB97M-V's barriers are 13 kJ/mol (17%) off on average for molecules in water, and order 49 of 53 clearly different pairs rightly, but its differences are about as far off as the measured ones are large. Against films' etch rates it's 27 kJ/mol (30%) off for Si, Ge and their compounds, and 44 (54%) too low for metals' oxides. It orders only 24 of 35 clear pairs of films rightly, and wrongly makes nitride faster than silica in dilute HF, and Ge slower than Si in H₂O₂."], "members": [{"member": "SiH₂(SiH₃)–SiH₃", "note": "Associative. Its record lists a doubt.", "ωB97M-V": 114.3, "PBE0-D3(BJ)": 123.4, "r²SCAN-D4": 115.2, "LC-ωPBE-D3(BJ)": 137.8, "CCSD(T)": 131.1, "ωB97M-V in C-PCM": 109.8}, {"member": "SiH₂(GeH₃)–GeH₃", "note": "Associative. Its record lists a doubt.", "ωB97M-V": 85.2, "PBE0-D3(BJ)": 94.1, "r²SCAN-D4": 85.0, "LC-ωPBE-D3(BJ)": 111.0, "CCSD(T)": 102.3, "ωB97M-V in C-PCM": 84.2}, {"member": "GeH₂(SiH₃)–SiH₃", "note": "Direct.", "ωB97M-V": 169.4, "PBE0-D3(BJ)": 172.0, "r²SCAN-D4": 164.1, "LC-ωPBE-D3(BJ)": 182.6, "CCSD(T)": 190.7, "ωB97M-V in C-PCM": 172.1}, {"member": "GeH₂(GeH₃)–GeH₃", "note": "Direct. Its record lists a doubt.", "ωB97M-V": 155.6, "PBE0-D3(BJ)": 158.7, "r²SCAN-D4": 151.8, "LC-ωPBE-D3(BJ)": 172.6, "CCSD(T)": 170.3, "ωB97M-V in C-PCM": 160.4}], "agreement": {"margin": 4.0, "all methods": {"on_each_member's_sign": {"agree": 4, "disagree": 0}, "on_each_pair's_order": {"agree": 6, "disagree": 0}}, "PBE0-D3(BJ) against ωB97M-V": {"on_each_member's_sign": {"agree": 4, "disagree": 0}, "on_each_pair's_order": {"agree": 6, "disagree": 0}, "mean_difference": 5.92, "mean_absolute_difference_as_percent_of_the_mean_size": 4.5, "mean_absolute_difference_in_changes_between_members_as_percent_of_their_mean_size": 8.6}, "r²SCAN-D4 against ωB97M-V": {"on_each_member's_sign": {"agree": 4, "disagree": 0}, "on_each_pair's_order": {"agree": 6, "disagree": 0}, "mean_difference": -2.1, "mean_absolute_difference_as_percent_of_the_mean_size": 1.9, "mean_absolute_difference_in_changes_between_members_as_percent_of_their_mean_size": 7.6}, "LC-ωPBE-D3(BJ) against ωB97M-V": {"on_each_member's_sign": {"agree": 4, "disagree": 0}, "on_each_pair's_order": {"agree": 6, "disagree": 0}, "mean_difference": 19.9, "mean_absolute_difference_as_percent_of_the_mean_size": 15.2, "mean_absolute_difference_in_changes_between_members_as_percent_of_their_mean_size": 15.1}, "CCSD(T) against ωB97M-V": {"on_each_member's_sign": {"agree": 4, "disagree": 0}, "on_each_pair's_order": {"agree": 6, "disagree": 0}, "mean_difference": 17.5, "mean_absolute_difference_as_percent_of_the_mean_size": 13.3, "mean_absolute_difference_in_changes_between_members_as_percent_of_their_mean_size": 6.8}, "ωB97M-V in C-PCM against ωB97M-V": {"on_each_member's_sign": {"agree": 4, "disagree": 0}, "on_each_pair's_order": {"agree": 6, "disagree": 0}, "mean_difference": 0.5, "mean_absolute_difference_as_percent_of_the_mean_size": 2.5, "mean_absolute_difference_in_changes_between_members_as_percent_of_their_mean_size": 10.8}}}, {"quantity": "the path's highest free energy above the separate reactants at 25 °C, in kJ/mol", "methods_and_checks": ["Each cluster is a free molecule, whose name gives the bond that breaks after a dash, or as atoms 1 and 2 of its SMILES, and one step's rate isn't a film's etch rate. The functionals' values are def2-TZVPD single points by PySCF 2.15.1, in SMD water unless another continuum is named, on B3LYP-D4's structures, which a learned potential proposed, and with B3LYP-D4's vibrations. Any CCSD(T) is Psi4 1.11's DLPNO, with MP2's correction to the basis limit and ωB97M-V's solvation. The separate reactants are the cluster alone, and the etchant with its waters, each at 1 mol/L but for water, which is pure. Every method's barrier is along the path whose top is the lowest found by ωB97M-V, though it may start from a minimum beside that path, and every method's highest free energy is on that same path, which needn't be the lowest by the other methods. These calculations missed their check against measurements. ωB97M-V's barriers are 13 kJ/mol (17%) off on average for molecules in water, and order 49 of 53 clearly different pairs rightly, but its differences are about as far off as the measured ones are large. Against films' etch rates it's 27 kJ/mol (30%) off for Si, Ge and their compounds, and 44 (54%) too low for metals' oxides. It orders only 24 of 35 clear pairs of films rightly, and wrongly makes nitride faster than silica in dilute HF, and Ge slower than Si in H₂O₂."], "members": [{"member": "SiH₂(SiH₃)–SiH₃", "ωB97M-V": 114.3, "PBE0-D3(BJ)": 123.4, "r²SCAN-D4": 115.2, "LC-ωPBE-D3(BJ)": 137.8, "CCSD(T)": 131.1, "ωB97M-V in C-PCM": 109.8}, {"member": "SiH₂(GeH₃)–GeH₃", "ωB97M-V": 85.2, "PBE0-D3(BJ)": 94.1, "r²SCAN-D4": 85.0, "LC-ωPBE-D3(BJ)": 111.0, "CCSD(T)": 102.3, "ωB97M-V in C-PCM": 84.2}, {"member": "GeH₂(SiH₃)–SiH₃", "ωB97M-V": 169.4, "PBE0-D3(BJ)": 172.0, "r²SCAN-D4": 164.1, "LC-ωPBE-D3(BJ)": 182.6, "CCSD(T)": 190.7, "ωB97M-V in C-PCM": 172.1}, {"member": "GeH₂(GeH₃)–GeH₃", "ωB97M-V": 155.6, "PBE0-D3(BJ)": 158.7, "r²SCAN-D4": 151.8, "LC-ωPBE-D3(BJ)": 172.6, "CCSD(T)": 170.3, "ωB97M-V in C-PCM": 160.4}], "agreement": {"margin": 4.0, "all methods": {"on_each_member's_sign": {"agree": 4, "disagree": 0}, "on_each_pair's_order": {"agree": 6, "disagree": 0}}, "PBE0-D3(BJ) against ωB97M-V": {"on_each_member's_sign": {"agree": 4, "disagree": 0}, "on_each_pair's_order": {"agree": 6, "disagree": 0}, "mean_difference": 5.92, "mean_absolute_difference_as_percent_of_the_mean_size": 4.5, "mean_absolute_difference_in_changes_between_members_as_percent_of_their_mean_size": 8.6}, "r²SCAN-D4 against ωB97M-V": {"on_each_member's_sign": {"agree": 4, "disagree": 0}, "on_each_pair's_order": {"agree": 6, "disagree": 0}, "mean_difference": -2.1, "mean_absolute_difference_as_percent_of_the_mean_size": 1.9, "mean_absolute_difference_in_changes_between_members_as_percent_of_their_mean_size": 7.6}, "LC-ωPBE-D3(BJ) against ωB97M-V": {"on_each_member's_sign": {"agree": 4, "disagree": 0}, "on_each_pair's_order": {"agree": 6, "disagree": 0}, "mean_difference": 19.9, "mean_absolute_difference_as_percent_of_the_mean_size": 15.2, "mean_absolute_difference_in_changes_between_members_as_percent_of_their_mean_size": 15.1}, "CCSD(T) against ωB97M-V": {"on_each_member's_sign": {"agree": 4, "disagree": 0}, "on_each_pair's_order": {"agree": 6, "disagree": 0}, "mean_difference": 17.5, "mean_absolute_difference_as_percent_of_the_mean_size": 13.3, "mean_absolute_difference_in_changes_between_members_as_percent_of_their_mean_size": 6.8}, "ωB97M-V in C-PCM against ωB97M-V": {"on_each_member's_sign": {"agree": 4, "disagree": 0}, "on_each_pair's_order": {"agree": 6, "disagree": 0}, "mean_difference": 0.5, "mean_absolute_difference_as_percent_of_the_mean_size": 2.5, "mean_absolute_difference_in_changes_between_members_as_percent_of_their_mean_size": 10.8}}}]}